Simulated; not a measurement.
{"formula": "Y3Pd2Sn3", "space_group": "Cmcm", "property": "orbital make-up of the electronic states", "method": {"name": "r²SCAN, with Löwdin's projections of the states", "program": "our DFT code", "known_error": "In our tests on 61 crystals, our DFT code and VASP agreed within 0.05 eV on a centre and 1 point on a share nine times in ten, but another choice of orbitals often changes a share by 10 to 60% of itself, and typically moves a centre by 0.1 eV, or by 0.3 for an early metal's d and 0.7 for a metal's p."}, "notes": ["Our DFT code projects the states on free atoms' orbitals, made orthogonal by Löwdin's method, and our own script averages over energy, so counts and shares are approximate.", "A shell's centre is the mean energy of the middle 80% of its filled states, over all its element's atoms, and its marks are the means around their 10% and 90% points. Its count includes its share of the bonds, so a formally empty shell has one too.", "Energies are from the Fermi level, and states are counted down to −12 eV, or −17 for Y 4d, Sn 5s and Sn 5p. A shell may have gaps between its marks, so its centre is a mean and needn't be a level. Weight in a distant band can pull a mark far out, and the centre too.", "Densities of states are of both spins, and are converged to about 5%, except beside narrow peaks and in dips. Those at the Fermi level are averaged over about 0.1 eV, so beside a steep edge they take in its tail.", "The rest of the states lies in shells that aren't named, such as most elements' outer s, or in no orbital, as between the atoms. Most metals' empty p shells aren't projected on, so their neighbours' counts and shares take in part of that weight.", "The d shell of Y is wide enough to take in part of the neighbours' states, so its weight in the filled states and at the Fermi level can be too high.", "These states are calculated without spin–orbit coupling, which would split Sn 5p."], "structure": {"cell": {"a": 4.539, "b": 10.931, "c": 15.185}, "sites": [["Y", "4c", 0, 0.1458, 0.25], ["Y", "8f", 0, 0.4164, 0.1096], ["Pd", "8f", 0, 0.2949, 0.6058], ["Sn", "4c", 0, 0.8546, 0.25], ["Sn", "8f", 0, 0.1232, 0.0375]], "relaxed_in": "r²SCAN", "starting_structure": "a guess, made by putting other elements into another crystal's structure, and relaxing or resizing it with learned potentials"}, "values": {"filled_shells": {"Y 4d": {"electrons_per_atom": 2.0, "centre_eV": -2.23, "lower_mark_eV": -6.4, "upper_mark_eV": -0.4}, "Pd 4d": {"electrons_per_atom": 9.3, "centre_eV": -3.47, "lower_mark_eV": -4.4, "upper_mark_eV": -2.2}, "Sn 5s": {"electrons_per_atom": 1.3, "centre_eV": -7.83, "lower_mark_eV": -9.3, "upper_mark_eV": -3.7}, "Sn 5p": {"electrons_per_atom": 3.0, "centre_eV": -2.68, "lower_mark_eV": -5.1, "upper_mark_eV": -0.7}}, "states_at_the_fermi_level_per_eV_per_atom": 0.31, "mean_states_per_eV_per_atom_in_ranges_from_the_fermi_level": {"−1.5 to 0 eV": 0.55, "−0.3 to 0 eV": 0.35, "0 to 0.3 eV": 0.35, "0 to 1.5 eV": 0.53}, "shares_at_the_fermi_level_percent": {"Y 4d": 56, "Sn 5p": 25, "Pd 4d": 11, "Sn 5s": 2, "the rest": 6}, "states_at_the_fermi_level_per_eV_per_atom_of_its_element": {"Y 4d": 0.46, "Pd 4d": 0.14, "Sn 5s": 0.015, "Sn 5p": 0.2}}, "ground_state": {"method": "r²SCAN", "program": "our DFT code", "energy_above_hull_meV_per_atom": 7, "magnetic_order": "none"}, "notes_on_the_results": {"notes": ["Within 1.5 eV of the Fermi level the density of states, per eV and atom and averaged over about 0.1 eV, is highest (0.80) at +0.45 eV. It stays above half of that from +0.23 to +0.93 eV. Within 1.5 eV of the Fermi level it is lowest (0.26) at +1.05 eV."]}, "run_times": {"this_property": ["Our DFT code, r²SCAN single point with density of states (16 atoms, 243 k-points, 1,280-point k-mesh for the density of states): 70 s on 16 vCPUs (AMD EPYC)."]}}